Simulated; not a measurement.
{"property": "energy of slip along a plane", "host": "Ru", "host_structure": "hcp", "slip": "slip by 1/3[1 -1 0 0] on (0 0 0 1)", "condition": "+3% of normal strain", "series": ["The slip by 1/3[1 -1 0 0] on (0 0 0 1) in hcp Ru, by normal strain"], "definition": "It's the generalised stacking-fault energy: the excess over the perfect crystal, for each unit of area, as the crystal above a plane slips on that below. Its highest value is the unstable fault energy, and isn't a dislocation's Peierls barrier. On the straight path the atoms and the cell relax only along the normal. No atom relaxes along the vector, and the plane keeps its smallest cell, so a lower route may exist. The strain lies along the normal, with the plane's lattice held. Every functional's energy is at r²SCAN's constant normal stress, and counts the work done against that, which is most of the strain's effect, so their agreement on it says little.", "method": "r²SCAN, with plane waves and PAW, in a leaning periodic cell of 10 atoms with no vacuum, and one slip plane in its 22 Å. The learned potential PET-MAD mapped 77 shifts, up to 0.6 Å to either side of the straight path, in the unstrained neutral crystal. It found no route over 4% lower, and r²SCAN's top fell by under 2% when it was shaken and freed sideways. The plane waves faded out smoothly about a cutoff of 450 eV, with Gaussian smearing of 0.2 eV, and energies are taken to zero width. It was relaxed on 17×17×2 k-points, and its energy is on 32×32×4. The DFT code's search for lower electronic states ran on each final structure, and included magnetic ones. PBEsol, RPBE and LDA repeated the highest points and the end as single points on r²SCAN's structures, at 360, 360 and 360 eV. The structures were scaled by 0.996 for PBEsol, 1.011 for RPBE and 0.990 for LDA, which brings the pure host to that functional's own volume. There is no spin–orbit coupling, and no vibration or temperature. Neighbours are listed out to 3.22 Å, or to 1.22 times the nearest one's distance if that is more.", "known_errors": "The energy of slip hasn't been checked against measurements. Cells half as long again moved six curves' tops by 0.3% on average. A search on a wider grid, with about four times the points, found no lower unbroken path for any of 20 curves drawn at random. The effect of strain or of carriers hasn't been checked against measurements.", "geometry_r2SCAN": {"vector_in_the_printed_cells_ang": [0.0, 1.561, 0.0], "its_length_ang": 1.561, "gap_between_the_atomic_planes_ang": 2.195}, "straight_path": {"highest_energy_mJ_per_m2": {"r2SCAN": 802, "PBEsol": 831, "RPBE": 683, "LDA": 874}, "agreement": "The methods agree on the sign. They span 191, or 24% of their mean size.", "its_share_of_the_vector": 0.55, "steepest_slope_r2SCAN_GPa": 15.55, "curve_r2SCAN": {"share_of_the_vector": [0.1, 0.2, 0.3, 0.4, 0.5, 0.55, 0.6, 0.7, 0.8, 0.9, 1.0], "energy_mJ_per_m2": [88.3, 300, 534, 708, 792, 802, 795, 737, 644, 557, 521], "restoring_stress_GPa": [10.49, 15.05, 13.25, 8.06, 2.54, 0.11, -2.02, -5.2, -6.26, -4.42, 0.0], "expansion_along_the_normal_ang": [0.01, 0.04, 0.07, 0.11, 0.14, 0.15, 0.15, 0.14, 0.12, 0.11, 0.1], "shortest_distance_across_the_plane_ang": ["Ru–Ru 2.67", "Ru–Ru 2.68", "Ru–Ru 2.71", "Ru–Ru 2.74", "Ru–Ru 2.77", "Ru–Ru 2.77", "Ru–Ru 2.78", "Ru–Ru 2.77", "Ru–Ru 2.76", "Ru–Ru 2.77", "Ru–Ru 2.80"]}, "at_the_highest_point_r2SCAN": {"on_the_coarser_mesh_mJ_per_m2": 775, "nearest_inequivalent_atoms": [{"element": "Ru", "height_ang": -3.36, "neighbours_ang": "3 Ru at 2.657, 3 Ru at 2.687, 6 Ru at 2.704", "bader_charge_e": 0.02}, {"element": "Ru", "height_ang": -1.21, "neighbours_ang": "3 Ru at 2.657, 6 Ru at 2.704, 2 Ru at 2.775", "bader_charge_e": -0.02}], "cell_ang": [[2.704, 0.0, 0.0], [1.352, 2.342, 0.0], [0.0, 0.859, 22.098]], "atoms_ang": ["Ru 1.352 0.781 1.006", "Ru 2.704 1.561 3.219", "Ru 1.352 0.781 5.406", "Ru 2.704 1.561 7.555", "Ru 1.352 1.639 9.977", "Ru 2.704 2.420 12.127", "Ru 1.352 1.639 14.314", "Ru 2.704 2.420 16.526", "Ru 1.352 1.639 18.721", "Ru 2.704 2.420 20.910"]}}, "energy_at_the_straight_path's_end_mJ_per_m2": {"r2SCAN": 521, "PBEsol": 517, "RPBE": 433, "LDA": 545}, "perfect_crystal_r2SCAN": {"space_group": "P6_3/mmc (194)", "unstrained_cell_to_which_the_indices_refer": {"a_ang": 2.704, "b_ang": 2.704, "c_ang": 4.263, "alpha": 90.0, "beta": 90.0, "gamma": 120.0}, "bulk_modulus_at_fixed_shape_and_sites_GPa": 338, "stress_xx_yy_zz_GPa_tension_positive": [4.9, 4.9, 18.4], "atoms": [{"element": "Ru", "neighbours_ang": "6 Ru at 2.694, 6 Ru at 2.704", "bader_charge_e": 0.0}]}, "run_times": ["r²SCAN relaxation of the perfect crystal, in the DFT code (2 atoms): 19 s on 8 vCPUs (AMD EPYC).", "a search of paths of slip on the learned potential PET-MAD (6 atoms): 23 s on 16 vCPUs (AMD EPYC).", "r²SCAN single points of the perfect crystal, in the DFT code (10 atoms): 37 s on 8 vCPUs (AMD EPYC).", "r²SCAN relaxations and single points along a slip, in the DFT code, 3 runs (10 atoms): 136 to 1,136 s each on 16 vCPUs (AMD EPYC).", "PBEsol search for the perfect crystal's volume, in the DFT code (2 atoms): 7 s on 8 vCPUs (AMD EPYC).", "PBEsol single points on r²SCAN's structures, in the DFT code (10 atoms): 80 s on 16 vCPUs (AMD EPYC).", "RPBE search for the perfect crystal's volume, in the DFT code (2 atoms): 9 s on 8 vCPUs (AMD EPYC).", "RPBE single points on r²SCAN's structures, in the DFT code (10 atoms): 99 s on 16 vCPUs (AMD EPYC).", "LDA search for the perfect crystal's volume, in the DFT code (2 atoms): 7 s on 8 vCPUs (AMD EPYC).", "LDA single points on r²SCAN's structures, in the DFT code (10 atoms): 76 s on 16 vCPUs (AMD EPYC)."]}